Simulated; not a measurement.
{"property": "local vibrational modes of a defect", "host": "β-Ga₂O₃", "formula": "Ga2O3", "defect": "Li on a site of Ga paired with Si on a site of Ga", "symbol": "Li_Ga–Si_Ga", "charge": "+1", "space_group_of_the_host": "C2/m", "series": ["Local modes of Si on a site of Ga paired with another defect, in β-Ga₂O₃", "Local modes of Li_Ga–Si_Ga in β-Ga₂O₃, by charge", "Local modes of Li_Ga–Si_Ga(+1) across hosts"], "method": "Every value is calculated by DFT, and not measured, in the plane-wave PAW program VASP 6.6.1, and is in the meta-GGA r²SCAN unless it's under another method's name. The cell has 80 sites, on the lattice of r²SCAN in our DFT code, with one mean-value k-point, a cutoff of 500 eV and the PAW files Ga_d_GW, Li_sv_GW, O_GW_new and Si. Its charge has a uniform background, and its forces no correction for that. Each run began with a rough one in PBEsol, from neutral atoms, whose mismatch in charge can set off a BRMIX warning there. The form and spin that it starts from were the lowest at this charge in HSE06, in a search of many sites, shapes and spins in our DFT code, on an earlier build, in which this charge is stable for some Fermi levels. That leaves out states whose carrier spreads into the host's bands. Such a search misses a lower form in about 4% of cases. r²SCAN relaxed that start, and moved the light atom (Si#1) by ±0.02 Å along three axes. The other force constants began as the perfect supercell's in r²SCAN, with guessed springs for new bonds. Those that a local mode needs were then calculated, by further moves along it, until at least 95% of it lay along calculated moves. That analysis is by our own code. To compare methods, the screened hybrid HSE06 and the GGAs PBEsol and RPBE were each set to relax the defect in that cell, and to move it there along the highest of those modes, up to three (only the highest of a degenerate set), allowing for a small change in their shape. All keep that one lattice. Each method's own would change its values. There is no dispersion term, spin–orbit coupling, temperature or zero-point expansion of the lattice.", "lab_check": "For modes of heavier atoms, r²SCAN passed a check against 45 measured lines in semiconductors, with none in an oxide. It found no mode for one. Its harmonic values of the rest were 2.0% off on average and 9% at worst, and its changes between defects in one host were 8% off, with the right sign in 269 of the 270 that were over 3%. HSE06 was about 2% off, and PBEsol and RPBE 3 to 4% too low. Over both H and heavier atoms, 45 isotope shifts were 4.6% off. Most of the measured lines were read in abstracts, reviews and tables, and no mode in a gap of the host's bands was among them.", "known_error": "In 95 defects in oxides, nitrides and other crystals with wide gaps, a cell of about twice this size changed local modes by 0.5% on average and 2.6% at most, but for one that relaxed otherwise. A 2×2×2 k-mesh changed those of about 120 defects by 0.2% on average and 3% at most. Harder PAW files at 950 eV changed 115 defects' modes by 0.5% on average and 7% at most. Moving every atom changed three defects' by at most 0.2%. A mode near a band's edge can count as local in one cell and not in another, and one can be missed if it's weakly localised, above all in a gap, or if it lies mostly on a displaced neighbour. Under 1,000 cm⁻¹ HSE06's values, which come from its forces, are now and then rough. ", "definitions": "A local mode here lies outside the perfect crystal's phonon bands (over 1% above their top, or in a gap and 2.5% clear of them), and has at least 30% of its kinetic energy on the light atoms and their neighbours. The defect's other atoms may have modes of their own, which are given apart, and only where they were calculated and lie over 2% above the bands. The point group is that of the atoms within about 3 Å of the defect, to 0.05 Å. Modes that it makes degenerate are given as one, at their mean, since the cell's shape and its k-points can split them, and can lower the point group too. Wavenumbers are harmonic unless they're called anharmonic, and are for each element's commonest isotope. Whether a mode shows in infrared absorption or Raman scattering isn't calculated. A light atom's force constants and own wavenumbers are with every other atom held, along its three principal axes, and aren't lines of a spectrum. Its quartiles are those of the wavenumbers among which its kinetic energy along that axis is shared once all atoms move. Inside the host's bands these are rough, since they rest mostly on the perfect crystal's force constants, and are no sharp lines. A small v is a vacancy.", "notes": ["In the run with a net spin of 0 μB the energy stopped changing before the density was self-consistent, so that energy is rough."], "structure_in_r²SCAN": {"shape": "One Li lies on a 4-fold site of Ga, with 4 O at 1.85 to 1.96 Å. One Si lies on a 4-fold site of Ga, with 4 O at 1.60 to 1.67 Å. Those two atoms are 2.90 Å apart.", "point_group": "C1", "atoms_Å": {"Si#1": "0.000 0.000 0.000", "O#2": "0.920 1.283 0.282", "O#3": "-0.455 -0.025 -1.599", "O#4": "0.862 -1.408 0.240", "O#5": "-1.258 -0.045 1.105", "Li#6": "-0.066 2.894 0.185", "O#7": "-0.414 3.016 -1.738", "O#8": "0.954 4.523 0.432", "O#9": "0.401 4.538 2.868"}, "largest_force_left_eV/Å": 0.007}, "electrons_in_r²SCAN": {"net_spin_μB": 2, "moments_in_the_atoms'_spheres_μB": {"O#7": 0.72, "O#8": 0.63, "O#9": 0.18}, "least_gap_within_one_spin_at_the_k_point_eV": 0.7, "energies_of_other_net_spins_above_it_unrelaxed_eV": {"0 μB, with every electron paired (opposed spins weren't tried, and may lie lower)": 0.99, "4 μB": 4.03}}, "top_of_the_host's_phonon_bands_in_r²SCAN": "809 cm⁻¹, from the force constants of a perfect cell of 170 sites. Those lack the long-range field of the longest longitudinal optical waves, which may lie higher, or in a gap. Without that field a gap among the optical bands can also close, and a mode in it then isn't listed.", "local_modes": [{"r²SCAN_wavenumber_cm⁻¹": 980, "degeneracy": 1, "lies": "21% above the host's phonon bands", "motion": "It mainly stretches O#2–Si#1.", "shares_of_its_kinetic_energy": {"O#2": 0.6, "Si#1": 0.37}, "moves_for_a_longest_of_1": {"Si#1": "-0.33 -0.48 -0.11", "O#2": "0.64 0.74 0.19", "O#3": "0.03 0.01 0.04", "O#4": "0.00 0.09 0.00"}, "changes_of_bonds_with_those_moves": {"Si#1–O#2": 1.59, "Si#1–O#3": -0.25, "Si#1–O#4": -0.29, "Si#1–O#5": -0.2}, "isotopes_in_r²SCAN": [{"change": "³⁰Si in place of ²⁸Si at Si#1", "wavenumber_cm⁻¹": 969, "shift_cm⁻¹": -11.9}, {"change": "¹⁸O in place of ¹⁶O at O#2", "wavenumber_cm⁻¹": 948, "shift_cm⁻¹": -32.4}], "by_method_cm⁻¹": {"r²SCAN": 980, "HSE06": 990, "PBEsol": 951, "RPBE": 960}, "methods'_range_as_%_of_their_mean": 4.1}, {"r²SCAN_wavenumber_cm⁻¹": 855, "degeneracy": 1, "lies": "6% above the host's phonon bands, but so near them that the longest longitudinal optical waves, which the cell lacks, may reach it", "motion": "It mainly stretches O#3–Si#1.", "shares_of_its_kinetic_energy": {"O#3": 0.43, "Si#1": 0.32, "O#5": 0.07}, "moves_for_a_longest_of_1": {"Si#1": "-0.02 -0.06 0.64", "O#2": "0.06 0.06 0.00", "O#3": "-0.23 -0.02 -0.97", "O#4": "-0.04 0.06 -0.03", "O#5": "0.30 0.01 -0.26", "Li#6": "-0.02 -0.04 0.05"}, "changes_of_bonds_with_those_moves": {"Si#1–O#3": 1.61, "Si#1–O#4": -0.21, "Si#1–O#5": -0.84}, "isotopes_in_r²SCAN": [{"change": "³⁰Si in place of ²⁸Si at Si#1", "wavenumber_cm⁻¹": 847, "shift_cm⁻¹": -8.7}, {"change": "¹⁸O in place of ¹⁶O at O#3", "wavenumber_cm⁻¹": 839, "shift_cm⁻¹": -16.7}], "by_method_cm⁻¹": {"r²SCAN": 855, "HSE06": 864, "PBEsol": 827, "RPBE": 842}, "methods'_range_as_%_of_their_mean": 4.3}, {"r²SCAN_wavenumber_cm⁻¹": 843, "degeneracy": 1, "lies": "4% above the host's phonon bands, but so near them that the longest longitudinal optical waves, which the cell lacks, may reach it", "motion": "It mainly stretches O#4–Si#1.", "shares_of_its_kinetic_energy": {"O#4": 0.63, "Si#1": 0.24, "O#2": 0.03}, "moves_for_a_longest_of_1": {"Si#1": "-0.30 0.36 -0.03", "O#2": "0.16 0.13 0.04", "O#3": "-0.01 -0.02 -0.12", "O#4": "0.39 -0.92 0.11", "Li#6": "0.01 -0.12 -0.02"}, "changes_of_bonds_with_those_moves": {"Si#1–O#4": 1.45, "Si#1–O#5": -0.19}, "isotopes_in_r²SCAN": [{"change": "³⁰Si in place of ²⁸Si at Si#1", "wavenumber_cm⁻¹": 836, "shift_cm⁻¹": -6.5}, {"change": "¹⁸O in place of ¹⁶O at O#4", "no_value": "It then mixes with other modes, or no longer counts as local."}], "by_method_cm⁻¹": {"r²SCAN": 843, "HSE06": 854, "PBEsol": 814, "RPBE": 821}, "methods'_range_as_%_of_their_mean": 4.8}], "light_atoms_in_r²SCAN": [{"atom": "Si#1", "neighbours_Å": {"O#2": 1.604, "O#3": 1.663, "O#4": 1.668, "O#5": 1.675}, "principal_axes": [{"axis": "-0.50 -0.85 -0.19", "force_constant_eV/Å²": 49.5, "own_wavenumber_cm⁻¹": 693, "quartiles_cm⁻¹": [330, 580, 980]}, {"axis": "-0.11 -0.15 0.98", "force_constant_eV/Å²": 38.3, "own_wavenumber_cm⁻¹": 610, "quartiles_cm⁻¹": [350, 510, 860]}, {"axis": "-0.86 0.51 -0.02", "force_constant_eV/Å²": 35.7, "own_wavenumber_cm⁻¹": 589, "quartiles_cm⁻¹": [310, 470, 810]}]}], "bonds_by_method_Å": {"mean from Si#1 to O#2 and O#3": {"r²SCAN": 1.633, "HSE06": 1.632, "PBEsol": 1.642, "RPBE": 1.639}}, "host_crystal": {"primitive_cell_Å": ["0.0000 3.0398 0.0000", "-1.3888 0.0000 5.6410", "6.1283 -1.5199 0.0022"], "supercell_matrices": {"80 sites": [[-1, 1, -1], [2, 0, -1], [-3, -1, -1]]}}, "run_times": ["r²SCAN relaxation, force constants and local modes, in VASP, in the small cell (80 atoms): 5,123 s on 16 vCPUs (AMD EPYC).", "HSE06 relaxation and displacements, in VASP, in the small cell (80 atoms): 7,118 s on 32 vCPUs (AMD EPYC).", "PBEsol relaxation and displacements, in VASP, in the small cell (80 atoms): 2,165 s on 16 vCPUs (AMD EPYC).", "RPBE relaxation and displacements, in VASP, in the small cell (80 atoms): 2,685 s on 16 vCPUs (AMD EPYC).", "r²SCAN single point at another spin, in VASP, in the small cell, 2 runs (80 atoms): 212 to 364 s each on 16 vCPUs (AMD EPYC)."]}